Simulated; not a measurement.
{"material": "amorphous Sb₂₄Ge₅Se₅₃.₂Te₁₇.₈", "family": "chalcogenide glasses", "design": {"Ge": 5, "As": 0, "Sb": 24, "Si": 0, "Ga": 0, "chalcogens": {"Se": 75, "Te": 25}}, "nominal_atomic_percent": {"Sb": 24, "Ge": 5, "Se": 53.25, "Te": 17.75}, "method": "One small cell of this glass. Two learned potentials were used, both NEPs fitted to r²SCAN-D3. The second is the first, fitted further with 1,739 structures of Sb with S, Se or Te. The second quenched this cell from the melt, at the density of its own larger glasses. The first's quench, which is also among the runs, only gave the glass's own record its density. r²SCAN-D3 in the DFT code relaxed the atoms without spin, with the volume held, and HSE06 was run on the result. A gap lies between a cell's highest filled and lowest empty levels at Γ. The gap without tail states leaves about four orbitals per hundred atoms out of each band. The formation energy is from the elements' crystals, with no correction. The quench is many orders of magnitude faster than any real melt's, and the glass has no hydrogen or pores, so a deposited film may be denser or lighter. This composition may crystallise or unmix when it is really melted. The potentials' structures are approximate, which can leave the gaps a little too narrow, and the second's haven't been compared with measurements.", "check_against_measurements": "None of these values has been checked against measurements.", "atoms_in_the_cell": {"Ge": 4, "Sb": 20, "Se": 44, "Te": 14}, "shows_crystalline_order": false, "formation_energy_ev_per_atom": -0.097, "r2scan_gap_ev": null, "r2scan_gap_without_tail_states_ev": 1.223, "hse06_gap_ev": null, "hse06_gap_without_tail_states_ev": 1.611, "relaxation": {"converged": true, "largest_force_left_ev_per_angstrom": 0.022}, "structure_from_the_learned_potential": {"cubic_cell_side_angstrom": 13.759, "positions_angstrom": {"Ge": [[1.14, 8.524, 10.894], [13.357, 3.258, 7.851], [12.611, 10.451, 9.288], [8.121, 9.752, 3.024]], "Sb": [[11.293, 0.711, 8.297], [10.726, 2.781, 11.792], [3.156, 3.871, 3.461], [4.415, 7.2, 12.958], [1.396, 4.154, 11.886], [0.08, 0.4, 4.332], [12.515, 0.857, 0.615], [2.509, 11.037, 3.358], [9.512, 11.435, 6.902], [1.449, 5.544, 6.198], [4.136, 11.027, 8.507], [5.255, 3.318, 12.916], [3.325, 0.563, 6.835], [8.306, 0.058, 10.951], [12.604, 9.644, 4.659], [11.553, 6.97, 10.198], [1.758, 7.393, 2.564], [4.751, 4.963, 9.094], [5.616, 11.504, 0.817], [2.479, 0.372, 10.672]], "Se": [[0.093, 11.94, 2.835], [9.803, 13.067, 4.883], [10.589, 9.393, 9.977], [6.144, 11.27, 6.747], [0.381, 8.729, 8.643], [2.705, 6.746, 10.974], [10.871, 0.122, 11.418], [10.647, 2.653, 0.615], [5.979, 5.549, 11.498], [2.724, 9.43, 1.273], [1.554, 8.912, 4.775], [2.667, 0.703, 4.251], [8.587, 0.211, 8.339], [12.209, 7.302, 5.908], [9.282, 10.392, 1.026], [3.51, 3.942, 6.137], [2.297, 11.921, 6.927], [12.178, 11.672, 7.254], [0.747, 5.141, 8.693], [7.308, 13.513, 0.466], [9.663, 5.927, 11.733], [0.175, 1.764, 12.269], [9.552, 9.52, 4.928], [6.196, 11.129, 3.325], [5.008, 9.494, 11.708], [4.74, 13.456, 9.421], [9.817, 6.435, 0.302], [3.387, 2.944, 10.298], [12.313, 8.465, 2.341], [13.474, 11.812, 11.06], [3.029, 4.229, 0.192], [0.412, 1.073, 8.17], [7.647, 7.388, 0.447], [5.419, 2.661, 2.83], [6.536, 4.096, 1.373], [9.306, 12.695, 1.409], [7.351, 7.505, 2.753], [4.063, 6.339, 3.263], [13.466, 3.624, 5.515], [13.744, 2.191, 2.468], [11.083, 3.356, 8.607], [8.114, 2.604, 11.421], [4.28, 0.29, 12.598], [10.866, 1.24, 5.704]], "Te": [[8.75, 6.019, 8.552], [5.756, 7.572, 5.933], [3.5, 13.383, 1.181], [11.908, 6.275, 3.603], [13.369, 5.526, 0.096], [3.486, 7.912, 7.369], [7.117, 3.418, 5.735], [9.062, 5.336, 5.88], [5.864, 13.556, 5.694], [12.991, 7.991, 12.66], [6.573, 2.904, 8.367], [7.348, 8.415, 8.275], [7.495, 9.435, 10.999], [2.098, 10.853, 11.482]]}}, "structure_relaxed_by_dft": {"cubic_cell_side_angstrom": 13.759, "positions_angstrom": {"Ge": [[1.152, 8.385, 11.047], [13.271, 3.285, 7.811], [12.575, 10.451, 9.412], [8.432, 9.619, 3.038]], "Sb": [[11.189, 0.661, 8.424], [10.524, 2.563, 11.972], [3.115, 4.07, 3.389], [4.43, 6.935, 12.978], [1.094, 3.982, 11.994], [13.564, 1.15, 4.698], [12.439, 0.883, 0.767], [2.377, 11.091, 2.968], [9.056, 11.469, 7.196], [1.345, 5.899, 6.127], [4.569, 11.19, 8.391], [5.191, 3.183, 12.886], [3.348, 0.615, 6.64], [8.168, 13.511, 11.297], [12.82, 9.881, 4.559], [11.275, 6.932, 9.935], [1.677, 7.382, 2.687], [4.341, 4.669, 8.317], [6.293, 11.542, 0.754], [2.818, 0.223, 10.624]], "Se": [[13.664, 11.788, 2.729], [9.942, 12.901, 5.183], [10.498, 9.419, 10.038], [6.206, 11.515, 6.297], [0.325, 8.707, 8.797], [2.73, 6.653, 10.958], [10.748, 13.666, 11.634], [10.393, 2.479, 0.808], [5.894, 5.35, 11.551], [2.533, 9.273, 1.103], [1.722, 9.071, 4.752], [2.363, 0.824, 4.248], [8.488, 0.03, 8.609], [12.478, 7.223, 6.023], [9.445, 10.43, 0.974], [3.142, 3.754, 6.158], [2.58, 11.845, 6.909], [11.974, 11.646, 7.477], [0.748, 5.164, 8.583], [7.77, 0.009, 0.795], [9.567, 5.764, 11.637], [13.716, 1.617, 12.313], [9.712, 9.655, 4.984], [6.401, 10.848, 3.231], [5.127, 9.344, 12.107], [5.063, 13.602, 9.272], [9.864, 6.576, 0.045], [3.24, 2.731, 10.462], [12.39, 8.463, 2.427], [13.444, 11.549, 11.374], [2.872, 4.125, 0.142], [0.346, 1.097, 7.942], [7.675, 7.585, 0.418], [5.235, 2.682, 2.765], [6.365, 4.159, 1.328], [9.66, 12.642, 1.697], [7.898, 7.295, 2.729], [4.1, 6.436, 3.219], [13.184, 3.697, 5.457], [0.013, 2.391, 2.342], [11.136, 3.383, 8.803], [7.932, 2.359, 11.342], [4.673, 13.344, 12.393], [10.348, 1.34, 5.995]], "Te": [[8.604, 6.252, 8.482], [5.733, 8.01, 5.826], [3.947, 13.132, 1.131], [12.107, 6.234, 3.698], [13.265, 5.594, 0.245], [3.67, 7.437, 7.526], [7.243, 4.208, 5.081], [9.383, 5.911, 5.885], [6.004, 0.207, 5.554], [12.769, 7.868, 12.525], [6.697, 3.262, 7.541], [7.025, 8.619, 8.453], [7.563, 9.491, 11.317], [2.133, 10.76, 11.447]]}}, "notes_on_the_results": {"why_null": "Values of r2scan_gap_ev and hse06_gap_ev that aren't known to be sound are left out."}, "run_times": ["the first learned potential's quench at 0.5 K/ps in LAMMPS, 4 melts to a run, 4 runs (400 atoms): 4,188 to 5,631 s each on 4 vCPUs (AMD EPYC, Intel Xeon).", "the second learned potential's quench at 0.5 K/ps in LAMMPS, 16 melts to a run: 6,504 s on 16 vCPUs (AMD EPYC).", "the second learned potential's quench of small cells in LAMMPS, 6 cells to a run: 136 s on 8 vCPUs (Intel Xeon).", "r²SCAN-D3 relaxation of the atoms in the DFT code, 6 cells to a run: 602 s on 16 vCPUs (AMD EPYC).", "HSE06 single point, 6 cells to a run: 459 s on 16 vCPUs (Intel Xeon).", "r²SCAN-D3 single point, 6 cells to a run: 66 s on 16 vCPUs (Intel Xeon)."]}